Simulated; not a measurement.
{"formula": "Fr2KLaCl6", "space_group": "Fm-3m", "property": "orbital make-up of the electronic states", "method": {"name": "r²SCAN+rVV10, with Löwdin's projections of the states", "program": "our DFT code", "known_error": "In our tests on 61 crystals, our DFT code and VASP agreed within 0.05 eV on a centre and 1 point on a share nine times in ten, but another choice of orbitals often changes a share by 10 to 60% of itself, and typically moves a centre by 0.1 eV, or by 0.3 for an early metal's d and 0.7 for a metal's p."}, "notes": ["Our DFT code projects the states on free atoms' orbitals, made orthogonal by Löwdin's method, and our own script averages over energy, so counts and shares are approximate.", "A shell's centre is the mean energy of the middle 80% of its filled states, over all its element's atoms, and its marks are the means around their 10% and 90% points. Its count includes its share of the bonds, so a formally empty shell has one too.", "Energies are from the valence-band top, and states are counted down to −12 eV, or −17 for K 3p, La 5d and Cl 3p. A shell may have gaps between its marks, so its centre is a mean and needn't be a level. Weight in a distant band can pull a mark far out, and the centre too.", "The shares of the highest filled and the lowest empty state are means over any states that are degenerate with them. Those within 0.3 eV can differ, since a flatter band nearby can outweigh that state.", "The rest of the states lies in shells that aren't named, such as most elements' outer s, or in no orbital, as between the atoms. At the lowest empty state it is so large that the named shells are a poor description. Most metals' empty p shells aren't projected on, so their neighbours' counts and shares take in part of that weight.", "The d shell of La is wide enough to take in part of the neighbours' states, so its weight in the filled states can be too high.", "The f shell of La is empty in the free atom, so its count is mixed in from other states, and its weight in the filled states depends much on the projection.", "r²SCAN puts the empty f levels of La too low, so their share of the lowest empty states can be too high.", "The values leave out spin–orbit coupling.", "The remaining notes are on the crystal's structure and ground state.", "Nearly all the compounds of Fr from which the hull is built are copies of like elements' compounds, so a missing competing phase is likelier than usual.", "The gap of a halide in r²SCAN+rVV10 is typically 25 to 35% too narrow, by our tests."], "structure": {"cell": {"a": 11.384}, "sites": [["Fr", "8c", 0.25, 0.25, 0.25], ["K", "4a", 0, 0, 0], ["La", "4b", 0.5, 0.5, 0.5], ["Cl", "24e", 0.2578, 0, 0]], "relaxed_in": "r²SCAN+rVV10", "starting_structure": "a guess, made by putting other elements into another crystal's structure, with its cell estimated from like compounds, by learned potentials and a fit to DFT's volumes"}, "values": {"filled_shells": {"K 3p": {"electrons_per_atom": 6.0, "centre_eV": -10.41, "lower_mark_eV": -10.7, "upper_mark_eV": -10.4}, "La 5d": {"electrons_per_atom": 1.6, "centre_eV": null, "lower_mark_eV": null, "upper_mark_eV": -1.0}, "La 4f": {"electrons_per_atom": 0.2, "centre_eV": -0.42, "lower_mark_eV": -0.7, "upper_mark_eV": -0.2}, "Cl 3p": {"electrons_per_atom": 5.6, "centre_eV": -0.68, "lower_mark_eV": -1.4, "upper_mark_eV": -0.2}}, "shares_within_0.3_eV_of_the_valence_band_top_percent": {"Cl 3p": 98, "La 4f": 1, "the rest": 1}, "shares_within_0.3_eV_of_the_conduction_band_bottom_percent": {"La 4f": 96, "Cl 3p": 2, "the rest": 2}, "shares_of_the_highest_filled_state_percent": {"Cl 3p": 100}, "shares_of_the_lowest_empty_state_percent": {"the rest": 100}}, "ground_state": {"method": "r²SCAN+rVV10", "program": "our DFT code", "energy_above_hull_meV_per_atom": 30, "magnetic_order": "none"}, "notes_on_the_results": {"notes": ["Part of La 5d lies far down, among the s bands, which pull its lower mark down to −13.0 eV, and can pull its centre too, which comes out at −2.90 eV, so neither is given as a value.", "The highest energy at which K 3p holds most of the states is −10.36 eV, and the next band begins 5.30 eV above that."]}, "run_times": {"this_property": ["Our DFT code, r²SCAN+rVV10 single point with density of states (10 atoms, 4×4×4 k-mesh, 9×9×9 k-mesh for the density of states): 14 s on 16 vCPUs (Intel Xeon)."]}}